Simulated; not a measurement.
{"material": "Fm-3m CeO₂(111) on R-3m Th₃N₄(0001)", "family": "junctions of semiconductors and insulators", "design": {"substrate": "Th3N4", "film": "CeO2", "fit": 1}, "method": "One abrupt interface between two stoichiometric slabs in vacuum, at 0 K, with the film strained to the substrate. Indices are on the axes of each space group's standard setting. Each crystal was relaxed beforehand in r²SCAN+rVV10 in VASP. The learned potential PET-MAD ranked its faces and endings, and with D3 chose the arrangement, and but for magnetic metals and some other magnets set the film's thinning and inner displacements and each slab's far face, which DFT holds as they are. r²SCAN+rVV10 in our DFT code (PAW, 480 eV, dipole correction) relaxed up to 6 Å on each side of the interface, and the same atoms of each slab alone, for up to three pairs of endings. The values are those of the pair with the highest work of separation less the cost of its two cuts, which is the potential's less what the bare slabs gain in DFT. Band edges are those of the unstrained bulk crystals in HSE06, plus any spin–orbit shift from r²SCAN in VASP, lined up by the atoms' potentials in each slab's middle, and followed to the interface along any field there.", "check_against_measurements": {"summary": "The valence offsets were compared with published measurements on 103 pairs, whatever face was measured, and the conduction offsets on 40, many of them derived from measured gaps. They were 0.91 and 0.93 eV off (root mean square). Half of the valence offsets were within 0.38 eV, but 19 missed by over 1 eV, and the worst by 3.9 eV. Sorted afterwards, those with a face that is said to be made neutral by a partly filled plane, or with a warning of a field, did no better than predicting no change, and those with a gap of over 6 eV were about 1.2 eV off. The work and the dipole are unchecked. About a fifth of the library was added after this comparison: most of its magnets, ordered alloys and semimetals, every crystal of over 24 atoms, and those with Pr, Nd or a noble gas.", "properties": {"valence offset": {"bar": "missed, with a mean error in a change of 0.92 eV, against a bar of 0.35 and 1.76 for predicting no change", "least_change_taken_as_resolved": "0.95 eV"}, "conduction offset": {"bar": "missed, with a mean error in a change of 0.70 eV, against a bar of 0.35 and 1.42 for predicting no change", "least_change_taken_as_resolved": "0.95 eV"}}}, "known_limit": "Our DFT code often warns that a k-mesh, which is shifted off Γ, lacks the crystal's symmetry. For 107 bulk crystals with that warning, the HSE06 gaps were within 0.1 eV of VASP's. Its effect on the slabs is untested.", "warnings": ["Nothing tests how far the two crystals would react in time, or whether this interface could be grown. Other faces, endings or oxygen contents can give very different values."], "substrate": {"formula": "Th3N4", "space_group": "R-3m", "lattice_lengths_A": [3.872, 3.872, 27.299], "face": "(0001)", "cells_in_the_ending": 1, "outer_planes_before_relaxing": "N, Th at 0.6 Å, N at 2.4 Å", "on_the_relaxed_bare_face": "each element's outermost atom lies at a depth of 0.0 Å for N and 0.5 Å for Th", "hse06_gap_eV": 2.23, "r2scan_rvv10_gap_without_spin_orbit_coupling_eV": 1.74, "spin_orbit_coupling_included": true, "bare_ionisation_energy_eV": 4.83, "bare_electron_affinity_eV": 2.59}, "film": {"formula": "CeO2", "space_group": "Fm-3m", "lattice_lengths_A": [5.422, 5.422, 5.422], "face": "(111)", "cells_in_the_ending": 1, "outer_planes_before_relaxing": "O, Ce at 0.8 Å, O at 1.6 Å", "on_the_relaxed_bare_face": "each element's outermost atom lies at a depth of 0.0 Å for O and 0.7 Å for Ce", "note": "The lattice lengths are the unstrained crystal's, and the bare levels the strained film's.", "hse06_gap_eV": 3.48, "r2scan_rvv10_gap_without_spin_orbit_coupling_eV": 2.23, "spin_orbit_coupling_included": true, "bare_ionisation_energy_eV": 7.1, "bare_electron_affinity_eV": 3.62}, "fit": "1 cell of CeO₂(111) on 1 of Th₃N₄(0001), with [01-1] along [1-210], in 13.0 Å² and 32 atoms; the film is strained by +1.0% and +1.0% in the plane and −0.9% along its normal", "values": {"valence_offset_eV": -1.89, "conduction_offset_eV": -0.65, "work_of_separation_J_per_m2": 2.5, "shortest_distance_across_A": 2.31, "interface_dipole_eV": 0.38, "alignment": "staggered (type II), with the lower conduction edge in CeO₂ and the higher valence edge in Th₃N₄"}, "standard_errors": {}, "definitions": {"valence_offset_eV": "The film's valence edge less the substrate's.", "conduction_offset_eV": "The film's conduction edge less the substrate's.", "work_of_separation_J_per_m2": "The energy to part the interface into two relaxed slabs, with the film still strained.", "shortest_distance_across_A": "The shortest distance between an atom of the substrate and one of the film.", "interface_dipole_eV": "How far joining raises the film's levels against the substrate's, from where a common vacuum level puts them."}, "search": ["the learned potential PET-MAD, with D3's dispersion, relaxed 32 placings, and has a work of separation of 2.52 J/m² for this one", "Th₃N₄ ends, before relaxing and in one cell of its face, in N, Th at 0.6 Å, N at 2.4 Å", "CeO₂ ends, before relaxing and in one cell of its face, in O, Ce at 0.8 Å, O at 1.6 Å"], "other_endings": [], "bonding": "shortest distance across 2.31 Å (O–Th, the film's atom first); contacts within 1.17 times their covalent radii and 0.7 Å of both atoms' shortest: O–Th 7.7 per nm² at 2.31 Å, Ce–N 7.7 per nm² at 2.49 Å", "structure": {"cell_A": [[3.872, 0.0, 0.0], [-1.936, 3.353, 0.0], [0.0, 0.0, 48.0]], "symbols": "N Th N Th N Th N N Th N Th N Th N O Ce O O Ce O O Ce O O Ce O O Ce O O Ce O", "substrate_atoms": 14, "positions_from_the_learned_potential_A": [[1.92, 1.1, 6.52], [-0.02, 2.22, 7.09], [-1.93, 3.35, 8.91], [1.92, 1.11, 10.12], [0.0, 2.24, 11.3], [1.94, 3.35, 13.15], [1.94, 1.12, 13.72], [1.94, 3.35, 15.6], [1.94, 1.12, 16.18], [-0.0, 2.24, 18.02], [1.92, 3.34, 19.24], [1.93, 1.12, 20.37], [-0.0, 2.25, 22.26], [-0.0, 0.01, 22.78], [-0.0, 0.02, 41.48], [-0.0, 2.25, 40.75], [1.93, 1.13, 39.96], [-0.0, 2.25, 38.46], [1.93, 1.13, 37.68], [-0.0, 0.01, 36.92], [1.93, 1.13, 35.37], [-0.0, 0.01, 34.59], [-0.0, 2.25, 33.82], [-0.0, 0.01, 32.26], [-0.0, 2.25, 31.49], [1.93, 1.13, 30.72], [-0.0, 2.25, 29.16], [1.94, 1.13, 28.42], [-0.0, 0.01, 27.61], [1.93, 1.13, 26.05], [-0.0, 0.01, 25.34], [-0.0, 2.25, 24.53]], "relaxed_positions_A": [[1.92, 1.1, 6.52], [-0.02, 2.22, 7.09], [-1.93, 3.35, 8.91], [1.92, 1.11, 10.12], [0.0, 2.24, 11.3], [1.94, 3.35, 13.15], [1.94, 1.12, 13.72], [1.94, 3.35, 15.6], [1.94, 1.12, 16.18], [0.0, 2.24, 18.02], [1.94, 3.36, 19.21], [1.93, 1.12, 20.4], [-0.0, 2.24, 22.24], [-0.0, 0.0, 22.82], [-0.0, 0.01, 41.49], [-0.0, 2.24, 40.76], [1.93, 1.13, 39.97], [-0.0, 2.24, 38.47], [1.93, 1.12, 37.68], [-0.0, 0.01, 36.92], [1.93, 1.12, 35.37], [-0.0, 0.01, 34.6], [-0.0, 2.24, 33.82], [-0.0, 0.01, 32.27], [-0.0, 2.24, 31.49], [1.93, 1.12, 30.72], [-0.0, 2.24, 29.17], [1.93, 1.12, 28.4], [-0.0, 0.01, 27.63], [1.93, 1.12, 26.07], [-0.0, 0.0, 25.31], [-0.0, 2.24, 24.55]], "largest_force_eV_per_A": 0.057}, "run_times": ["structure search with the learned potential PET-MAD and D3 (32 atoms): 115 s on 16 vCPUs (AMD EPYC).", "r²SCAN+rVV10 potentials and edges of a bulk crystal in our DFT code (7 atoms): 6 s on 16 vCPUs (AMD EPYC).", "HSE06 band edges of a bulk crystal in our DFT code (7 atoms): 7 s on 16 vCPUs (AMD EPYC).", "r²SCAN+rVV10 potentials and edges of a bulk crystal in our DFT code (3 atoms): 14 s on 16 vCPUs (AMD EPYC).", "HSE06 band edges of a bulk crystal in our DFT code (3 atoms): 74 s on 16 vCPUs (AMD EPYC).", "r²SCAN+rVV10 relaxation of a slab in our DFT code, 2 runs (18 to 32 atoms): 135 to 983 s each on 16 vCPUs (Intel Xeon).", "r²SCAN+rVV10 single point of a slab in our DFT code, 2 runs (18 to 32 atoms): 39 to 275 s each on 16 vCPUs (Intel Xeon).", "r²SCAN+rVV10 relaxation of a slab in our DFT code (14 atoms): 34 s on 16 vCPUs (AMD EPYC).", "r²SCAN+rVV10 single point of a slab in our DFT code (14 atoms): 7 s on 16 vCPUs (AMD EPYC)."]}